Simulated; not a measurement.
{"formula": "Sr3In2Bi4", "space_group": "C2/c", "property": "a calculation that gave no result", "of": {"calculation": "a search for hops in a learned potential", "settings": {"ion": "Bi", "by": "vacancy"}}, "method": {"name": "a search for hops in a learned potential, for the crystal as relaxed in r²SCAN+rVV10", "program": "UPET 0.3.1, and the DFT code"}, "caution": "The crystal's structure or ground state is in some doubt; see the notes after the results.", "structure": {"cell": {"a": 14.956, "b": 11.765, "c": 7.458, "beta": 86.71}, "sites": [["Sr", "4e", 0, 0.0994, 0.25], ["Sr", "8f", 0.1263, 0.3773, 0.5267], ["In", "8f", 0.2046, 0.1249, 0.917], ["Bi", "8f", 0.1036, 0.3334, 0.0316], ["Bi", "8f", 0.1493, 0.0962, 0.5553]], "relaxed_in": "r²SCAN+rVV10", "starting_structure": "a guess, made by putting other elements into a known structure and scaling its cell"}, "ground_state": {"method": "r²SCAN+rVV10", "program": "dft", "energy_above_hull_meV_per_atom": 43, "magnetic_order": "none"}, "notes_on_the_results": {"notes": ["No barrier is given for Bi by vacancies, since the lowest path that was found between Bi's own sites needs a hop of 5.19 Å, while In's lie 2.89 Å from them, so that a cycle of jumps through those, which isn't tried, may be lower. So DFT had no sound path to calculate. The search ran in the learned potential PET-MAD, in a supercell of 72 atoms that repeats every 13.9 Å, with the crystal's lattice held. The vacancy and its saddles were then relaxed again in a cell of 288 atoms (20.8 Å), whose energies are given. The vacancy is lowest at Bi2. It is 0.27 eV higher at Bi1. Energies are counted from the vacancy's lowest form. The vacancy's lowest hops are one from Bi1 to Bi1, of 4.37 Å along [1 0 −2], with its saddle at 0.70 eV; one from Bi2 to Bi1, of 4.54 Å, at 0.93 eV; one from Bi2 to Bi2, of 5.19 Å in the ac plane, at 0.94 eV; one from Bi2 to Bi2, of 4.36 Å in the bc plane, at 1.00 eV; one from Bi2 to Bi2, of 4.75 Å, at 1.37 eV. Of 19 candidate hops, 9 were followed to a saddle. As the potential relaxes them, without DFT, the hops that it followed to a saddle cross the crystal along c at 0.94 eV, which fails a check and may be far off. That figure doesn't count as a value. Every barrier, place, length and energy here, but the perfect crystal's, comes from structures that the learned potential relaxed and DFT didn't. Within one search, any second potential only recalculates the energies, with no atom moved, and its figures aren't given here.", "The remaining notes are on the crystal's structure and ground state.", "Another structure of this formula, one built by analogy with a form of Sr₃In₂P₄, in space group Pnnm, lies 36 meV per atom below the crystal.", "The ground state's bands, in r²SCAN+rVV10, touch or overlap only slightly, and that functional can close a real gap.", "Spin–orbit coupling takes the ground state's density of states at the Fermi level from 0.01 to 0.03 per eV per atom."]}, "run_times": {"this_calculation": ["The learned potential PET-MAD, relaxations and nudged elastic bands for a vacancy's hops, then single points of the smaller cell in PET-OMat (71 atoms, at least 9 paths, minima and saddles relaxed again with 287 atoms): 24 min on 16 vCPUs (AMD EPYC)."]}}